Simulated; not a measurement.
{"formula": "Mo13Mn3", "space_group": "Amm2", "property": "magnetocrystalline anisotropy and orbital moments", "method": {"name": "r²SCAN with spin–orbit coupling, in the projected form, by second variation, summed by tetrahedra, without the spins' canting", "program": "dft", "known_error": "On 20 ferromagnetic metals in our tests, given their measured structures and orders, it had the measured easy direction for 16 and the anisotropy constant within a factor of two for 10, but another order can reverse its sign. r²SCAN has no unique form for spins that can tilt. On 60 random magnets with small cells, in the DFT code but with smearing, older PAW data and coarser k-meshes, the spin–orbit part in its multicollinear form, which we trust less, differed from the projected form's by a median of 21%, and had the other sign for 6."}, "notes": ["The anisotropy is for 0 K, and includes the dipolar energy. We haven't tested the orbital moments against measurements.", "The remaining notes are on the crystal's structure and ground state.", "r²SCAN can give a metal moments that are too large, or that the real one lacks, and can choose the wrong order."], "structure": {"cell": {"a": 6.292, "b": 8.844, "c": 8.8}, "sites": [["Mo", "2a", 0, 0, 0], ["Mo", "2a", 0, 0, 0.4955], ["Mo", "2b", 0.5, 0, 0.4982], ["Mo", "4c", 0.2498, 0, 0.2489], ["Mo", "4d", 0, 0.2501, 0.2477], ["Mo", "4e", 0.5, 0.2468, 0.2476], ["Mo", "8f", 0.2491, 0.2485, 0.4989], ["Mn", "2b", 0.5, 0, -0.0059], ["Mn", "4c", 0.2477, 0, 0.7482]], "relaxed_in": "r²SCAN", "starting_structure": "a guess, made by putting other elements into a known structure and scaling its cell"}, "values": {"anisotropy_constant_MJ_per_m3": 0.66, "anisotropy_energy_meV_per_magnetic_atom": 0.34, "easy_axis": "b", "hard_axis": "a", "direction_is_clear_of_the_k_point_error": true, "spin_magnetisation_T": 0.09, "orbital_moments_μB": {"spins along b": {"Mo1": -0.003, "Mo2": 0.0, "Mo3": 0.005, "Mo4": -0.004, "Mo5": -0.003, "Mo6": -0.003, "Mo7": -0.002, "Mn1": 0.013, "Mn2": 0.018}, "spins along c": {"Mo1": -0.002, "Mo2": -0.007, "Mo3": -0.003, "Mo4": -0.004, "Mo5": 0.002, "Mo6": 0.001, "Mo7": -0.001, "Mn1": 0.022, "Mn2": 0.024}}}, "ground_state": {"method": "r²SCAN", "program": "dft", "energy_above_hull_meV_per_atom": 72, "magnetic_order": "ferrimagnetic"}, "notes_on_the_results": {"notes": ["In the calculated order, spins are opposed in all of the Mn1–Mn2 pairs at 2.68 Å and in none of the Mn2–Mn2 pairs at 3.12 Å. An element's sites are numbered as they come in the structure. The real crystal's pattern can be another.", "Spin–orbit coupling is added to the collinear state by second variation. In r²SCAN the spin moments within atomic spheres are Mo1 −0.41, Mo2 −0.41, Mo3 −0.37, Mo4 0.29, Mo5 −0.38, Mo6 −0.37, Mo7 0.28, Mn1 −3.41, Mn2 3.33 μB. The magnetic atoms are taken to be those of Mn1 and Mn2.", "The easiest direction is b. Spins along c cost 0.336 meV per magnetic atom more, and along a, the hardest, 0.412. The barrier between the first two is K = 0.66 MJ/m³, to within about 0.02 from the k-points and how they are summed.", "In meV per magnetic atom, the energy along c less that along b is made of +0.319 from spin–orbit coupling in second variation with smearing, −0.013 from removing the smearing and +0.029 from the dipolar fields between the atoms (without a sample's shape). Half the change in each element's spin–orbit energy is Mo +0.172, Mn +0.139. That splits what two elements cause together equally between them, and would add up to the first part if second order were exact.", "Orbital moments are means over a site's atoms, projected on orthogonalised (Löwdin) atomic orbitals, in second variation, and positive where parallel to the atom's spin.", "The anisotropy field 2|K|/M would be 18.1 T and the hardness 9.92, but no field, magnetic hardness or energy product is given as a value where μ₀M is under 0.2 T.", "The dipolar part is summed over the spin density of the run without spin–orbit coupling. It leaves out each atom's field on itself, taking an atom to be all the points that lie nearest to it.", "In its projected form, r²SCAN sees the spin density only along the direction that is being tested, so a tilt of the spins away from that direction has no exchange field. Symmetry lets the spins cant when they lie along some of these directions. The projected form leaves out the energy of that canting, which can exceed the whole anisotropy, and reverse its sign.", "The finest k-mesh has 5,832 points. The directions' energies are summed on it by tetrahedra, which have no smearing but converge more slowly with the k-mesh. The density, the spin and orbital moments and the elements' shares have a Gaussian smearing of 0.1 eV. The PAW data and the cutoff, of 528 eV, are the defaults of the DFT code."]}, "run_times": {"this_property": ["r²SCAN single point (16 atoms, 216 k-points, spin-polarised): 62 s on 8 vCPUs (Intel Xeon).", "NumPy and SciPy, dipolar sum over the spin density: 7 s on 8 vCPUs (Intel Xeon).", "r²SCAN single point with force-theorem magnetic anisotropy, continued from the converged state, 2 runs (16 atoms, 216 k-points, spin-polarised): 11 min (1,728-point k-mesh for the non-self-consistent bands) and 58 min (5,832-point k-mesh for the non-self-consistent bands) on 8 vCPUs (Intel Xeon).", "Together these used 9.4 vCPU-hours."]}}